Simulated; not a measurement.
{"formula": "Y4CuAt5", "space_group": "C2/m", "property": "Bader charges", "method": {"name": "r²SCAN+rVV10, with Bader's analysis of the density", "program": "our DFT code", "known_error": "In our tests on over 100 crystals, our DFT code's and VASP's mean charges of an element differed by 0.01 e in the median, and by about 0.3 e at most, in perchlorates, where our DFT code's match a calculation with all the electrons."}, "notes": ["A Bader charge is not an oxidation state: in a salt it's usually smaller, and in an alloy it also counts how the atoms share the space.", "Our own script averages the atoms' charges, and gives any maximum of the density on a bond between two like atoms of a non-metal or metalloid to those atoms.", "Electrons between the atoms, as in an electride, count as an atom's unless the density has a maximum there.", "The values leave out spin–orbit coupling.", "The remaining notes are on the crystal's structure and ground state.", "Nearly all the compounds of At from which the hull is built are copies of like elements' compounds, so a missing competing phase is likelier than usual.", "Spin–orbit coupling, left out unless a result names it, is strong in At. In our r²SCAN tests it raised four astatides' formation energies by 0.2 eV per At atom, lowered KAtF₄'s by as much, and narrowed the astatides' gaps by up to 0.9 eV."], "structure": {"cell": {"a": 19.377, "b": 4.156, "c": 8.947, "beta": 103.01}, "sites": [["Y", "4i", 0.141, 0, 0.0721], ["Y", "4i", 0.4994, 0, 0.7959], ["Cu", "2a", 0, 0, 0], ["At", "2c", 0, 0, 0.5], ["At", "4i", 0.3244, 0, 0.1797], ["At", "4i", 0.3299, 0, 0.6487]], "relaxed_in": "r²SCAN+rVV10", "starting_structure": "a guess, made by putting other elements into another crystal's structure, with its cell estimated from like compounds, by learned potentials and a fit to DFT's volumes"}, "values": {"mean_charges_e": {"Y": 1.6, "Cu": -2.7, "At": -0.74}, "mean_basin_volumes_Å3": {"Y": 18.3, "Cu": 35.2, "At": 48.5}}, "ground_state": {"method": "r²SCAN+rVV10", "program": "our DFT code", "energy_above_hull_meV_per_atom": 0, "magnetic_order": "none"}, "run_times": {"this_property": ["Our DFT code, r²SCAN+rVV10 single point with Bader charges (10 atoms, 288 k-points): 41 s on 16 vCPUs (Intel Xeon)."]}}